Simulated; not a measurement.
{"material": "F-43m ZnS(110) on Pnma YScO₃(100)", "family": "junctions of semiconductors and insulators", "design": {"substrate": "YScO3", "film": "ZnS", "fit": 1}, "method": "One abrupt interface between two stoichiometric slabs in vacuum, at 0 K, with the film strained to the substrate. Indices are on the axes of each space group's standard setting. Each crystal was relaxed beforehand in r²SCAN+rVV10 in VASP. The learned potential PET-MAD ranked its faces and endings, and with D3 chose the arrangement, and but for magnetic metals and some other magnets set the film's thinning and inner displacements and each slab's far face, which DFT holds as they are. r²SCAN+rVV10 in our DFT code (PAW, 480 eV, dipole correction) relaxed up to 6 Å on each side of the interface, and the same atoms of each slab alone, for up to three pairs of endings. The values are those of the pair with the highest work of separation less the cost of its two cuts, which is the potential's less what the bare slabs gain in DFT. Band edges are those of the unstrained bulk crystals in HSE06, plus any spin–orbit shift from r²SCAN in VASP, lined up by the atoms' potentials in each slab's middle, and followed to the interface along any field there.", "check_against_measurements": {"summary": "The valence offsets were compared with published measurements on 103 pairs, whatever face was measured, and the conduction offsets on 40, many of them derived from measured gaps. They were 0.91 and 0.93 eV off (root mean square). Half of the valence offsets were within 0.38 eV, but 19 missed by over 1 eV, and the worst by 3.9 eV. Sorted afterwards, those with a face that is said to be made neutral by a partly filled plane, or with a warning of a field, did no better than predicting no change, and those with a gap of over 6 eV were about 1.2 eV off. The work and the dipole are unchecked. About a fifth of the library was added after this comparison: most of its magnets, ordered alloys and semimetals, every crystal of over 24 atoms, and those with Pr, Nd or a noble gas.", "properties": {"valence offset": {"bar": "missed, with a mean error in a change of 0.92 eV, against a bar of 0.35 and 1.76 for predicting no change", "least_change_taken_as_resolved": "0.95 eV"}, "conduction offset": {"bar": "missed, with a mean error in a change of 0.70 eV, against a bar of 0.35 and 1.42 for predicting no change", "least_change_taken_as_resolved": "0.95 eV"}}}, "known_limit": "Our DFT code often warns that a k-mesh, which is shifted off Γ, lacks the crystal's symmetry. For 107 bulk crystals with that warning, the HSE06 gaps were within 0.1 eV of VASP's. Its effect on the slabs is untested.", "warnings": ["Nothing tests how far the two crystals would react in time, or whether this interface could be grown. Other faces, endings or oxygen contents can give very different values."], "substrate": {"formula": "YScO3", "space_group": "Pnma", "lattice_lengths_A": [5.715, 7.888, 5.417], "face": "(100)", "cells_in_the_ending": 1, "outer_planes_before_relaxing": "O₂, YO at 0.8 Å, Sc₂ at 1.1 Å, YO at 1.4 Å", "on_the_relaxed_bare_face": "each element's outermost atom lies at a depth of 0.0 Å for O, 0.7 Å for Y and 0.9 Å for Sc", "hse06_gap_eV": 6.3, "r2scan_rvv10_gap_without_spin_orbit_coupling_eV": 5.03, "spin_orbit_coupling_included": true, "bare_ionisation_energy_eV": 7.09, "bare_electron_affinity_eV": 0.79}, "film": {"formula": "ZnS", "space_group": "F-43m", "lattice_lengths_A": [5.37, 5.37, 5.37], "face": "(110)", "cells_in_the_ending": 1, "outer_planes_before_relaxing": "ZnS, ZnS at 1.9 Å", "on_the_relaxed_bare_face": "each element's outermost atom lies at a depth of 0.0 Å for S and 0.5 Å for Zn", "note": "The lattice lengths are the unstrained crystal's, and the bare levels the strained film's.", "hse06_gap_eV": 3.4, "r2scan_rvv10_gap_without_spin_orbit_coupling_eV": 2.7, "spin_orbit_coupling_included": true, "bare_ionisation_energy_eV": 6.75, "bare_electron_affinity_eV": 3.34}, "fit": "2 cells of ZnS(110) on 1 of YScO₃(100), with [001] along [001], in 42.7 Å² and 110 atoms; the film is strained by +3.9% and +0.9% in the plane and −1.2% along its normal", "values": {"valence_offset_eV": 1.69, "conduction_offset_eV": -1.21, "work_of_separation_J_per_m2": 1.25, "shortest_distance_across_A": 1.98, "interface_dipole_eV": 1.35, "alignment": "straddling (type I), with the lower conduction edge in ZnS and the higher valence edge in ZnS"}, "standard_errors": {}, "definitions": {"valence_offset_eV": "The film's valence edge less the substrate's.", "conduction_offset_eV": "The film's conduction edge less the substrate's.", "work_of_separation_J_per_m2": "The energy to part the interface into two relaxed slabs, with the film still strained.", "shortest_distance_across_A": "The shortest distance between an atom of the substrate and one of the film.", "interface_dipole_eV": "How far joining raises the film's levels against the substrate's, from where a common vacuum level puts them."}, "search": ["the learned potential PET-MAD, with D3's dispersion, relaxed 32 placings, and has a work of separation of 1.31 J/m² for this one", "YScO₃ ends, before relaxing and in one cell of its face, in O₂, YO at 0.8 Å, Sc₂ at 1.1 Å, YO at 1.4 Å", "ZnS ends, before relaxing and in one cell of its face, in ZnS, ZnS at 1.9 Å"], "other_endings": [], "bonding": "shortest distance across 1.98 Å (Zn–O, the film's atom first); contacts within 1.17 times their covalent radii and 0.7 Å of both atoms' shortest: Zn–O 4.7 per nm² at 1.98 Å, S–Y 4.7 per nm² at 2.72–3.31 Å", "structure": {"cell_A": [[5.417, 0.0, 0.0], [0.0, 7.888, 0.0], [0.0, 0.0, 51.2]], "symbols": "O O Y O Sc Sc O Y O O O O Y O Sc Sc O Y O O O O Y O Sc Sc O Y O O O O Y O Sc Sc O Y O O O O Y O Sc Sc O Y O O O O Y O Sc Sc O Y O O O O Y O Sc Sc O Y O O Zn S Zn S Zn S Zn S Zn S Zn S Zn S Zn S Zn S Zn S Zn S Zn S Zn S Zn S Zn S Zn S Zn S Zn S Zn S Zn S", "substrate_atoms": 70, "positions_from_the_learned_potential_A": [[3.43, 3.81, 6.84], [3.43, 0.14, 6.84], [2.8, 5.92, 7.51], [0.57, 1.97, 7.29], [5.25, 0.12, 7.7], [5.25, 3.83, 7.7], [4.91, 5.92, 7.85], [2.65, 1.98, 7.85], [1.57, 4.49, 8.8], [1.57, 7.35, 8.8], [4.4, 3.44, 9.44], [4.4, 0.51, 9.44], [0.15, 5.92, 10.11], [1.99, 1.97, 10.12], [2.67, 0.02, 10.48], [2.67, 3.92, 10.48], [3.39, 5.92, 10.73], [5.3, 1.97, 10.87], [1.04, 4.48, 11.63], [1.05, 7.35, 11.63], [3.73, 3.41, 12.24], [3.73, 0.53, 12.24], [2.61, 5.92, 12.97], [0.7, 1.97, 13.01], [0.0, 0.0, 13.34], [0.0, 3.94, 13.34], [4.71, 5.92, 13.66], [2.81, 1.97, 13.7], [1.68, 4.48, 14.44], [1.68, 7.36, 14.44], [4.39, 3.41, 15.09], [4.39, 0.53, 15.09], [0.1, 5.92, 15.83], [2.01, 1.97, 15.87], [2.71, 0.0, 16.2], [2.71, 3.94, 16.2], [3.41, 5.92, 16.52], [5.31, 1.97, 16.56], [1.03, 4.48, 17.3], [1.03, 7.36, 17.3], [3.73, 3.41, 17.95], [3.73, 0.53, 17.95], [2.61, 5.92, 18.69], [0.7, 1.97, 18.73], [0.0, 0.0, 19.05], [0.0, 3.94, 19.05], [4.71, 5.92, 19.38], [2.81, 1.97, 19.42], [1.68, 4.48, 20.15], [1.68, 7.36, 20.15], [4.38, 3.41, 20.79], [4.38, 0.53, 20.79], [0.09, 5.91, 21.57], [2.03, 1.97, 21.62], [2.72, 7.87, 21.88], [2.72, 3.96, 21.88], [3.37, 5.92, 22.22], [5.29, 1.98, 22.26], [1.03, 4.42, 22.97], [1.03, 7.41, 22.97], [3.79, 3.42, 23.62], [3.79, 0.52, 23.62], [2.71, 5.92, 24.46], [0.55, 1.97, 24.43], [0.08, 7.81, 24.7], [0.08, 4.02, 24.7], [4.85, 5.92, 24.73], [2.65, 1.97, 24.88], [1.88, 4.14, 25.65], [1.88, 7.69, 25.65], [0.19, 1.97, 43.83], [1.19, 3.94, 44.36], [2.52, 7.88, 42.47], [3.83, 1.96, 42.4], [5.23, 1.96, 40.51], [1.13, 7.87, 40.54], [2.52, 3.92, 38.65], [3.83, 1.95, 38.65], [5.23, 1.95, 36.78], [1.12, 3.92, 36.78], [2.52, 7.86, 34.9], [3.83, 1.95, 34.9], [5.23, 1.95, 33.03], [1.12, 7.87, 33.03], [2.52, 7.88, 31.15], [3.84, 1.96, 31.13], [5.23, 1.96, 29.24], [1.11, 0.01, 29.29], [2.56, 7.77, 27.5], [3.88, 1.97, 27.3], [0.19, 5.91, 43.83], [1.19, 7.88, 44.36], [2.52, 3.93, 42.47], [3.83, 5.91, 42.4], [5.23, 5.9, 40.51], [1.13, 3.93, 40.54], [2.52, 7.86, 38.65], [3.83, 5.89, 38.65], [5.23, 5.89, 36.78], [1.12, 7.87, 36.78], [2.52, 3.92, 34.9], [3.83, 5.89, 34.9], [5.23, 5.89, 33.03], [1.12, 3.92, 33.03], [2.52, 3.92, 31.15], [3.81, 5.9, 31.19], [5.24, 5.9, 29.34], [1.11, 3.92, 29.29], [2.56, 4.06, 27.5], [3.91, 5.91, 27.52]], "relaxed_positions_A": [[3.43, 3.81, 6.84], [3.43, 0.14, 6.84], [2.8, 5.92, 7.51], [0.57, 1.97, 7.29], [5.25, 0.12, 7.7], [5.25, 3.83, 7.7], [4.91, 5.92, 7.85], [2.65, 1.98, 7.85], [1.57, 4.49, 8.8], [1.57, 7.35, 8.8], [4.4, 3.44, 9.44], [4.4, 0.51, 9.44], [0.15, 5.92, 10.11], [1.99, 1.97, 10.12], [2.67, 0.02, 10.48], [2.67, 3.92, 10.48], [3.39, 5.92, 10.73], [5.3, 1.97, 10.87], [1.04, 4.48, 11.63], [1.05, 7.35, 11.63], [3.73, 3.41, 12.24], [3.73, 0.53, 12.24], [2.61, 5.92, 12.97], [0.7, 1.97, 13.01], [0.0, 0.0, 13.34], [0.0, 3.94, 13.34], [4.71, 5.92, 13.66], [2.81, 1.97, 13.7], [1.68, 4.48, 14.44], [1.68, 7.36, 14.44], [4.39, 3.41, 15.09], [4.39, 0.53, 15.09], [0.1, 5.92, 15.83], [2.01, 1.97, 15.87], [2.71, 0.0, 16.2], [2.71, 3.94, 16.2], [3.41, 5.92, 16.52], [5.31, 1.97, 16.56], [1.03, 4.48, 17.3], [1.03, 7.36, 17.3], [3.73, 3.41, 17.95], [3.73, 0.53, 17.95], [2.61, 5.92, 18.69], [0.7, 1.97, 18.73], [0.0, 0.0, 19.05], [0.0, 3.94, 19.05], [4.71, 5.92, 19.38], [2.81, 1.97, 19.42], [1.68, 4.48, 20.15], [1.68, 7.36, 20.15], [4.39, 3.41, 20.78], [4.39, 0.53, 20.78], [0.09, 5.92, 21.57], [2.03, 1.97, 21.63], [2.73, 7.88, 21.89], [2.73, 3.96, 21.89], [3.37, 5.92, 22.21], [5.3, 1.97, 22.26], [1.04, 4.42, 22.98], [1.04, 7.41, 22.98], [3.79, 3.42, 23.62], [3.79, 0.52, 23.62], [2.7, 5.92, 24.44], [0.54, 1.97, 24.44], [0.08, 7.81, 24.71], [0.08, 4.02, 24.71], [4.84, 5.92, 24.71], [2.64, 1.97, 24.89], [1.89, 4.14, 25.65], [1.89, 7.69, 25.65], [0.2, 1.98, 43.84], [1.2, 3.95, 44.37], [2.53, 7.89, 42.48], [3.83, 1.97, 42.4], [5.24, 1.97, 40.51], [1.14, 7.88, 40.55], [2.52, 3.93, 38.66], [3.84, 1.96, 38.66], [5.23, 1.96, 36.78], [1.13, 3.93, 36.78], [2.52, 7.88, 34.91], [3.84, 1.96, 34.91], [5.23, 1.96, 33.03], [1.13, 7.88, 33.03], [2.53, 7.88, 31.16], [3.84, 1.96, 31.14], [5.23, 1.96, 29.26], [1.12, 0.01, 29.28], [2.57, 7.77, 27.5], [3.88, 1.97, 27.31], [0.2, 5.92, 43.84], [1.2, 7.89, 44.37], [2.53, 3.94, 42.48], [3.83, 5.92, 42.4], [5.24, 5.91, 40.51], [1.14, 3.94, 40.55], [2.52, 7.88, 38.66], [3.84, 5.9, 38.66], [5.23, 5.9, 36.78], [1.13, 7.88, 36.78], [2.52, 3.93, 34.91], [3.84, 5.9, 34.91], [5.23, 5.9, 33.03], [1.13, 3.93, 33.03], [2.53, 3.92, 31.16], [3.82, 5.9, 31.2], [5.25, 5.91, 29.35], [1.12, 3.92, 29.28], [2.57, 4.05, 27.5], [3.92, 5.91, 27.52]], "largest_force_eV_per_A": 0.019}, "run_times": ["structure search with the learned potential PET-MAD and D3 (110 atoms): 243 s on 16 vCPUs (AMD EPYC).", "r²SCAN+rVV10 potentials and edges of a bulk crystal in our DFT code, 2 runs (2 to 20 atoms): 4 to 13 s each on 16 vCPUs (AMD EPYC).", "HSE06 band edges of a bulk crystal in our DFT code (20 atoms): 14 s on 60 vCPUs (AMD EPYC).", "HSE06 band edges of a bulk crystal in our DFT code (2 atoms): 9 s on 16 vCPUs (Intel Xeon).", "r²SCAN+rVV10 relaxation of a slab in our DFT code, 3 runs (40 to 110 atoms): 24 to 175 s each on 16 vCPUs (AMD EPYC, Intel Xeon).", "r²SCAN+rVV10 single point of a slab in our DFT code, 3 runs (40 to 110 atoms): 20 to 124 s each on 16 vCPUs (AMD EPYC)."]}